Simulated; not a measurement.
{"formula": "AlSe", "space_group": "P6_3mc", "property": "effective masses", "method": {"name": "r²SCAN+rVV10 without spin–orbit coupling or phonons, as the bare bands' conductivity masses, averaged over each edge's carriers at 300 K", "program": "The DFT code and BoltzTraP2 26.3.1", "known_error": "In our tests against HSE06 with spin–orbit coupling, r²SCAN's mean masses were 8% off for the electrons of 12 semiconductors and 13% off for the holes of nine, which were mostly too light."}, "notes": ["A carrier's mass is the harmonic mean over directions.", "The distance to the next band is the least at one k-point, among the states within 0.1 eV of the edge.", "The remaining notes are on the crystal's structure and ground state.", "The gap in r²SCAN+rVV10 is typically 20 to 30% too narrow, by our tests."], "caution": "The crystal's structure or ground state is in some doubt; see the notes after the results.", "structure": {"cell": {"a": 3.746, "c": 32.928}, "sites": [["Al", "2a", 0, 0, 0], ["Al", "2a", 0, 0, 0.0783], ["Al", "2b", "1/3", "2/3", 0.2503], ["Al", "2b", "1/3", "2/3", 0.3286], ["Se", "2a", 0, 0, 0.2155], ["Se", "2a", 0, 0, 0.3634], ["Se", "2b", "1/3", "2/3", 0.1131], ["Se", "2b", "1/3", "2/3", 0.9652]], "relaxed_in": "r²SCAN+rVV10", "starting_structure": "a guess, made by putting other elements into another crystal's structure, and relaxing or resizing it with learned potentials"}, "values": {"electron_mass_mₑ": 0.53, "electron_masses_by_direction_mₑ": {"in the ab plane": 0.48, "along c": 0.66}, "electron_density_of_states_mass_mₑ": 1.4, "effective_density_of_conduction_states_at_300_K_per_cm3": 4e+19, "conduction_bottom_at": "M", "distance_to_the_next_conduction_band_eV": 0.0, "hole_mass_mₑ": 0.55, "hole_masses_by_direction_mₑ": {"in the ab plane": 3.1, "along c": 0.21}, "hole_density_of_states_mass_mₑ": 1.5, "effective_density_of_valence_states_at_300_K_per_cm3": 4.8e+19, "valence_top_at": "Γ", "distance_to_the_next_valence_band_eV": 0.22}, "ground_state": {"method": "r²SCAN+rVV10", "program": "dft", "energy_above_hull_meV_per_atom": 11, "magnetic_order": "none"}, "notes_on_the_results": {"notes": ["The remaining notes are on the crystal's structure and ground state.", "The crystal's relaxation moved far from the starting structure."]}, "run_times": {"this_property": ["r²SCAN+rVV10 single point with band energies, 6 runs (16 atoms, 36 k-points): from 9 s (bands at 32 k-points) to 53 s (bands at 320 k-points) on 16 vCPUs (AMD EPYC), summing to 2.7 min.", "r²SCAN+rVV10 single point with band energies (16 atoms, 36 k-points, bands at 1 k-point): 8 s on 4 vCPUs (AMD EPYC).", "BoltzTraP2, band interpolation and Boltzmann transport (16 atoms, 6 bands, 501 irreducible k-points): 39 s on 4 vCPUs (AMD EPYC).", "Together these used 46 vCPU-minutes."]}}